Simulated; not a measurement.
{"material": "P6₃/mmc WS₂(0001) on P4₂/mnm TiO₂(101)", "family": "junctions of semiconductors and insulators", "design": {"substrate": "TiO2", "film": "WS2", "fit": 1}, "method": "One abrupt interface between two stoichiometric slabs in vacuum, at 0 K, with the film strained to the substrate. Indices are on the axes of each space group's standard setting. Each crystal was relaxed beforehand in r²SCAN+rVV10 in VASP. The learned potential PET-MAD ranked its faces and endings, and with D3 chose the arrangement, and but for magnetic metals and some other magnets set the film's thinning and inner displacements and each slab's far face, which DFT holds as they are. r²SCAN+rVV10 in our DFT code (PAW, 480 eV, dipole correction) relaxed up to 6 Å on each side of the interface, and the same atoms of each slab alone, for up to three pairs of endings. The values are those of the pair with the highest work of separation less the cost of its two cuts, which is the potential's less what the bare slabs gain in DFT. Band edges are those of the unstrained bulk crystals in HSE06, plus any spin–orbit shift from r²SCAN in VASP, lined up by the atoms' potentials in each slab's middle, and followed to the interface along any field there.", "check_against_measurements": {"summary": "The valence offsets were compared with published measurements on 103 pairs, whatever face was measured, and the conduction offsets on 40, many of them derived from measured gaps. They were 0.91 and 0.93 eV off (root mean square). Half of the valence offsets were within 0.38 eV, but 19 missed by over 1 eV, and the worst by 3.9 eV. Sorted afterwards, those with a face that is said to be made neutral by a partly filled plane, or with a warning of a field, did no better than predicting no change, and those with a gap of over 6 eV were about 1.2 eV off. The work and the dipole are unchecked. About a fifth of the library was added after this comparison: most of its magnets, ordered alloys and semimetals, every crystal of over 24 atoms, and those with Pr, Nd or a noble gas.", "properties": {"valence offset": {"bar": "missed, with a mean error in a change of 0.92 eV, against a bar of 0.35 and 1.76 for predicting no change", "least_change_taken_as_resolved": "0.95 eV"}, "conduction offset": {"bar": "missed, with a mean error in a change of 0.70 eV, against a bar of 0.35 and 1.42 for predicting no change", "least_change_taken_as_resolved": "0.95 eV"}}}, "warnings": ["Nothing tests how far the two crystals would react in time, or whether this interface could be grown. Other faces, endings or oxygen contents can give very different values."], "caution": "Some of these results are doubtful; see the notes after them.", "substrate": {"formula": "TiO2", "space_group": "P4_2/mnm", "lattice_lengths_A": [4.587, 4.587, 2.957], "face": "(101)", "cells_in_the_ending": 1, "outer_planes_before_relaxing": "O₂, Ti₂ at 0.8 Å, O₂ at 1.5 Å, O₂ at 2.5 Å", "on_the_relaxed_bare_face": "each element's outermost atom lies at a depth of 0.0 Å for O and 0.8 Å for Ti", "hse06_gap_eV": 3.37, "r2scan_rvv10_gap_without_spin_orbit_coupling_eV": 2.21, "spin_orbit_coupling_included": false, "bare_ionisation_energy_eV": 7.54, "bare_electron_affinity_eV": 4.16}, "film": {"formula": "WS2", "space_group": "P6_3/mmc", "lattice_lengths_A": [3.167, 3.167, 12.419], "face": "(0001)", "cells_in_the_ending": 1, "outer_planes_before_relaxing": "S, W at 1.6 Å", "on_the_relaxed_bare_face": "each element's outermost atom lies at a depth of 0.0 Å for S and 1.6 Å for W", "note": "The lattice lengths are the unstrained crystal's, and the bare levels the strained film's.", "hse06_gap_eV": 1.5, "r2scan_rvv10_gap_without_spin_orbit_coupling_eV": 1.11, "spin_orbit_coupling_included": true, "bare_ionisation_energy_eV": 5.34, "bare_electron_affinity_eV": 3.83}, "fit": "6 cells of WS₂(0001) on 2 of TiO₂(101), with [1-100] along [10-1], in 50.1 Å² and 168 atoms; the film is strained by −0.5% and −3.4% in the plane and +1.6% along its normal", "values": {"valence_offset_eV": 1.98, "conduction_offset_eV": 0.11, "work_of_separation_J_per_m2": 0.37, "shortest_distance_across_A": 3.0, "interface_dipole_eV": -0.22, "alignment": "between types I and II, as the two conduction edges are nearly level"}, "standard_errors": {}, "definitions": {"valence_offset_eV": "The film's valence edge less the substrate's.", "conduction_offset_eV": "The film's conduction edge less the substrate's.", "work_of_separation_J_per_m2": "The energy to part the interface into two relaxed slabs, with the film still strained.", "shortest_distance_across_A": "The shortest distance between an atom of the substrate and one of the film.", "interface_dipole_eV": "How far joining raises the film's levels against the substrate's, from where a common vacuum level puts them."}, "search": ["the learned potential PET-MAD, with D3's dispersion, relaxed 32 placings, and has a work of separation of 0.44 J/m² for this one", "TiO₂ ends, before relaxing and in one cell of its face, in O₂, Ti₂ at 0.8 Å, O₂ at 1.5 Å, O₂ at 2.5 Å", "WS₂ ends, before relaxing and in one cell of its face, in S, W at 1.6 Å"], "other_endings": [], "bonding": "shortest distance across 3.00 Å (S–O, the film's atom first); contacts within 1.17 times their covalent radii and 0.7 Å of both atoms' shortest: none", "structure": {"cell_A": [[0.0, 5.458, 0.0], [-9.175, 0.0, 0.0], [0.0, 0.0, 57.6]], "symbols": "O O Ti Ti O O O O Ti Ti O O O O Ti Ti O O O O Ti Ti O O O O Ti Ti O O O O Ti Ti O O O O Ti Ti O O O O Ti Ti O O O O Ti Ti O O O O Ti Ti O O O O Ti Ti O O O O Ti Ti O O O O Ti Ti O O O O Ti Ti O O O O Ti Ti O O O O Ti Ti O O S W S S W S S W S S W S S W S S W S S W S S W S S W S S W S S W S S W S S W S S W S S W S S W S S W S S W S S W S S W S S W S S W S S W S S W S", "substrate_atoms": 96, "positions_from_the_learned_potential_A": [[-3.26, 4.52, 7.2], [-3.63, 1.8, 7.2], [-4.36, 0.34, 8.0], [-2.52, 3.07, 8.0], [-1.39, 1.43, 8.64], [-0.9, 4.16, 8.64], [-3.22, 2.94, 9.67], [-3.66, 0.21, 9.67], [-4.69, 4.09, 10.35], [-2.19, 1.36, 10.35], [-1.38, 5.3, 11.14], [-0.91, 2.57, 11.14], [-3.18, 1.35, 12.11], [-3.7, 4.08, 12.11], [-4.59, 2.55, 12.88], [-2.29, 5.28, 12.88], [-1.4, 3.73, 13.64], [-0.9, 1.0, 13.64], [-3.19, 5.24, 14.61], [-3.69, 2.51, 14.61], [-4.59, 0.95, 15.37], [-2.29, 3.68, 15.37], [-1.4, 2.12, 16.12], [-0.9, 4.85, 16.12], [-3.19, 3.63, 17.09], [-3.69, 0.91, 17.09], [-4.59, 4.81, 17.85], [-2.29, 2.08, 17.85], [-1.4, 0.52, 18.61], [-0.9, 3.25, 18.61], [-3.19, 2.03, 19.58], [-3.69, 4.76, 19.58], [-4.59, 3.2, 20.34], [-2.29, 0.48, 20.34], [-1.41, 4.4, 21.12], [-0.88, 1.67, 21.11], [-3.2, 0.46, 22.08], [-3.68, 3.19, 22.09], [-4.5, 1.67, 22.86], [-2.39, 4.4, 22.85], [-1.38, 2.8, 23.53], [-0.91, 0.06, 23.53], [-3.18, 4.32, 24.6], [-3.69, 1.61, 24.57], [-4.77, 5.37, 25.21], [-2.07, 2.65, 25.21], [-1.37, 1.19, 25.99], [-0.93, 3.92, 25.99], [-7.84, 4.52, 7.2], [-8.21, 1.8, 7.2], [-8.95, 0.34, 8.0], [-7.11, 3.07, 8.0], [-5.98, 1.43, 8.64], [-5.49, 4.16, 8.64], [-7.81, 2.94, 9.67], [-8.25, 0.21, 9.67], [-0.11, 4.09, 10.35], [-6.77, 1.36, 10.35], [-5.97, 5.3, 11.14], [-5.5, 2.57, 11.14], [-7.77, 1.35, 12.11], [-8.28, 4.08, 12.11], [0.0, 2.55, 12.88], [-6.88, 5.28, 12.88], [-5.98, 3.73, 13.64], [-5.49, 1.0, 13.64], [-7.78, 5.24, 14.61], [-8.28, 2.51, 14.61], [0.0, 0.95, 15.37], [-6.88, 3.68, 15.37], [-5.98, 2.12, 16.12], [-5.49, 4.85, 16.12], [-7.78, 3.63, 17.09], [-8.28, 0.91, 17.09], [0.0, 4.81, 17.85], [-6.88, 2.08, 17.85], [-5.98, 0.52, 18.61], [-5.49, 3.25, 18.61], [-7.78, 2.03, 19.58], [-8.28, 4.76, 19.58], [0.0, 3.2, 20.34], [-6.88, 0.48, 20.34], [-5.99, 4.41, 21.11], [-5.47, 1.68, 21.11], [-7.78, 0.46, 22.09], [-8.27, 3.19, 22.08], [-9.07, 1.67, 22.85], [-6.97, 4.4, 22.86], [-5.98, 2.79, 23.55], [-5.49, 0.06, 23.54], [-7.78, 4.34, 24.57], [-8.29, 1.6, 24.6], [-0.21, 5.38, 25.2], [-6.69, 2.65, 25.22], [-5.89, 1.24, 26.0], [-5.57, 3.97, 26.0], [-1.9, 0.87, 50.4], [-0.37, 1.79, 48.82], [-1.9, 0.87, 47.24], [-0.36, 1.79, 44.18], [-1.89, 0.88, 42.6], [-0.36, 1.79, 41.02], [-1.89, 0.88, 37.87], [-0.36, 1.8, 36.29], [-1.89, 0.88, 34.71], [-0.38, 5.4, 31.69], [-1.91, 4.48, 30.1], [-0.35, 5.4, 28.54], [-4.96, 0.87, 50.4], [-3.43, 1.79, 48.82], [-4.96, 0.87, 47.24], [-3.42, 1.79, 44.18], [-4.95, 0.88, 42.6], [-3.42, 1.79, 41.02], [-4.95, 0.88, 37.87], [-3.42, 1.8, 36.29], [-4.95, 0.88, 34.71], [-3.43, 5.39, 31.7], [-4.96, 4.48, 30.12], [-3.44, 5.4, 28.52], [-3.43, 3.6, 50.4], [-1.9, 4.52, 48.82], [-3.43, 3.6, 47.24], [-1.89, 4.52, 44.18], [-3.42, 3.6, 42.6], [-1.89, 4.52, 41.02], [-3.42, 3.61, 37.87], [-1.89, 4.53, 36.29], [-3.42, 3.61, 34.71], [-1.9, 2.67, 31.69], [-3.43, 1.74, 30.12], [-1.92, 2.67, 28.54], [-8.01, 0.87, 50.4], [-6.49, 1.79, 48.82], [-8.01, 0.87, 47.24], [-6.48, 1.79, 44.18], [-8.01, 0.88, 42.6], [-6.48, 1.79, 41.02], [-8.01, 0.88, 37.87], [-6.48, 1.8, 36.29], [-8.01, 0.88, 34.71], [-6.49, 5.39, 31.71], [-8.02, 4.47, 30.12], [-6.5, 5.39, 28.55], [-6.48, 3.6, 50.4], [-4.96, 4.52, 48.82], [-6.49, 3.6, 47.24], [-4.95, 4.52, 44.18], [-6.48, 3.6, 42.6], [-4.95, 4.52, 41.02], [-6.48, 3.61, 37.87], [-4.95, 4.53, 36.29], [-6.48, 3.61, 34.71], [-4.96, 2.67, 31.7], [-6.49, 1.75, 30.12], [-4.96, 2.66, 28.55], [-0.37, 3.6, 50.4], [-8.02, 4.52, 48.82], [-0.37, 3.6, 47.24], [-8.01, 4.52, 44.18], [-0.36, 3.6, 42.6], [-8.01, 4.52, 41.02], [-0.36, 3.61, 37.87], [-8.01, 4.53, 36.29], [-0.36, 3.61, 34.71], [-8.03, 2.66, 31.7], [-0.37, 1.75, 30.1], [-8.01, 2.67, 28.51]], "relaxed_positions_A": [[-3.26, 4.52, 7.2], [-3.63, 1.8, 7.2], [-4.36, 0.34, 8.0], [-2.52, 3.07, 8.0], [-1.39, 1.43, 8.64], [-0.9, 4.16, 8.64], [-3.22, 2.94, 9.67], [-3.66, 0.21, 9.67], [-4.69, 4.09, 10.35], [-2.19, 1.36, 10.35], [-1.38, 5.3, 11.14], [-0.91, 2.57, 11.14], [-3.18, 1.35, 12.11], [-3.7, 4.08, 12.11], [-4.59, 2.55, 12.88], [-2.29, 5.28, 12.88], [-1.4, 3.73, 13.64], [-0.9, 1.0, 13.64], [-3.19, 5.24, 14.61], [-3.69, 2.51, 14.61], [-4.59, 0.95, 15.37], [-2.29, 3.68, 15.37], [-1.4, 2.12, 16.12], [-0.9, 4.85, 16.12], [-3.19, 3.63, 17.09], [-3.69, 0.91, 17.09], [-4.59, 4.81, 17.85], [-2.29, 2.08, 17.85], [-1.4, 0.52, 18.61], [-0.9, 3.25, 18.61], [-3.19, 2.03, 19.58], [-3.69, 4.76, 19.58], [-4.59, 3.2, 20.34], [-2.29, 0.48, 20.34], [-1.41, 4.39, 21.1], [-0.89, 1.66, 21.1], [-3.2, 0.45, 22.07], [-3.69, 3.18, 22.07], [-4.51, 1.66, 22.86], [-2.38, 4.39, 22.85], [-1.39, 2.78, 23.53], [-0.9, 0.05, 23.53], [-3.19, 4.33, 24.57], [-3.69, 1.61, 24.55], [-4.77, 5.37, 25.22], [-2.1, 2.64, 25.21], [-1.34, 1.19, 25.97], [-0.95, 3.92, 25.97], [-7.84, 4.52, 7.2], [-8.21, 1.8, 7.2], [-8.95, 0.34, 8.0], [-7.11, 3.07, 8.0], [-5.98, 1.43, 8.64], [-5.49, 4.16, 8.64], [-7.81, 2.94, 9.67], [-8.25, 0.21, 9.67], [-0.11, 4.09, 10.35], [-6.77, 1.36, 10.35], [-5.97, 5.3, 11.14], [-5.5, 2.57, 11.14], [-7.77, 1.35, 12.11], [-8.28, 4.08, 12.11], [0.0, 2.55, 12.88], [-6.88, 5.28, 12.88], [-5.98, 3.73, 13.64], [-5.49, 1.0, 13.64], [-7.78, 5.24, 14.61], [-8.28, 2.51, 14.61], [0.0, 0.95, 15.37], [-6.88, 3.68, 15.37], [-5.98, 2.12, 16.12], [-5.49, 4.85, 16.12], [-7.78, 3.63, 17.09], [-8.28, 0.91, 17.09], [0.0, 4.81, 17.85], [-6.88, 2.08, 17.85], [-5.98, 0.52, 18.61], [-5.49, 3.25, 18.61], [-7.78, 2.03, 19.58], [-8.28, 4.76, 19.58], [0.0, 3.2, 20.34], [-6.88, 0.48, 20.34], [-5.99, 4.4, 21.1], [-5.48, 1.67, 21.1], [-7.78, 0.45, 22.07], [-8.27, 3.18, 22.07], [-9.09, 1.66, 22.85], [-6.96, 4.38, 22.86], [-5.98, 2.78, 23.54], [-5.49, 0.05, 23.54], [-7.78, 4.34, 24.55], [-8.28, 1.6, 24.57], [-0.2, 5.37, 25.21], [-6.7, 2.64, 25.22], [-5.89, 1.24, 25.99], [-5.58, 3.97, 25.99], [-1.91, 0.89, 50.7], [-0.38, 1.8, 49.12], [-1.91, 0.88, 47.53], [-0.37, 1.8, 44.48], [-1.9, 0.89, 42.89], [-0.37, 1.8, 41.31], [-1.9, 0.9, 38.17], [-0.37, 1.81, 36.58], [-1.9, 0.89, 35.0], [-0.38, 5.38, 31.76], [-1.9, 4.46, 30.17], [-0.36, 5.38, 28.6], [-4.97, 0.89, 50.7], [-3.44, 1.8, 49.12], [-4.97, 0.88, 47.53], [-3.43, 1.8, 44.48], [-4.96, 0.89, 42.89], [-3.43, 1.8, 41.31], [-4.96, 0.9, 38.17], [-3.43, 1.81, 36.58], [-4.96, 0.89, 35.0], [-3.43, 5.37, 31.76], [-4.96, 4.45, 30.18], [-3.44, 5.38, 28.58], [-3.44, 3.61, 50.7], [-1.91, 4.53, 49.12], [-3.44, 3.61, 47.53], [-1.9, 4.53, 44.48], [-3.43, 3.62, 42.89], [-1.9, 4.53, 41.31], [-3.43, 3.62, 38.17], [-1.9, 4.54, 36.58], [-3.43, 3.62, 35.0], [-1.9, 2.65, 31.76], [-3.43, 1.72, 30.19], [-1.92, 2.65, 28.6], [-8.02, 0.89, 50.7], [-6.5, 1.8, 49.12], [-8.03, 0.88, 47.53], [-6.49, 1.8, 44.48], [-8.02, 0.89, 42.89], [-6.49, 1.8, 41.31], [-8.02, 0.9, 38.17], [-6.49, 1.81, 36.58], [-8.02, 0.89, 35.0], [-6.49, 5.37, 31.77], [-8.02, 4.45, 30.19], [-6.5, 5.37, 28.61], [-6.5, 3.61, 50.7], [-4.97, 4.53, 49.12], [-6.5, 3.61, 47.53], [-4.96, 4.53, 44.48], [-6.49, 3.62, 42.89], [-4.96, 4.53, 41.31], [-6.49, 3.62, 38.17], [-4.96, 4.54, 36.58], [-6.49, 3.62, 35.0], [-4.96, 2.64, 31.77], [-6.49, 1.72, 30.18], [-4.96, 2.64, 28.61], [-0.38, 3.61, 50.7], [-8.03, 4.53, 49.12], [-0.38, 3.61, 47.53], [-8.02, 4.53, 44.48], [-0.37, 3.62, 42.89], [-8.02, 4.53, 41.31], [-0.37, 3.62, 38.17], [-8.02, 4.54, 36.58], [-0.37, 3.62, 35.0], [-8.02, 2.64, 31.76], [-0.37, 1.73, 30.17], [-8.01, 2.65, 28.58]], "largest_force_eV_per_A": 0.07}, "notes_on_the_results": {"warnings": ["The joined cell has rearranged, moving an atom of W in WS₂ by 1.9 Å, and another search could end elsewhere.", "Alone, the slab of WS₂ has rearranged, moving an atom of S by 1.8 Å, much as in the joined cell. Its bare levels are that slab's, and the work is measured against it."]}, "run_times": ["structure search with the learned potential PET-MAD and D3 (168 atoms): 212 s on 16 vCPUs (AMD EPYC).", "r²SCAN+rVV10 potentials and edges of a bulk crystal in our DFT code, 2 runs (6 atoms): 4 to 7 s each on 16 vCPUs (AMD EPYC).", "HSE06 band edges of a bulk crystal in our DFT code, 2 runs (6 atoms): 6 to 10 s each on 16 vCPUs (AMD EPYC).", "r²SCAN+rVV10 relaxation of a slab in our DFT code, 3 runs (72 to 168 atoms): 78 to 459 s each on 16 vCPUs (AMD EPYC, Intel Xeon).", "r²SCAN+rVV10 single point of a slab in our DFT code, 3 runs (72 to 168 atoms): 18 to 115 s each on 16 vCPUs (AMD EPYC)."]}